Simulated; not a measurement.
{"series": "Ordered monolayers: R = dodecyl; Si(111), with one H on each top Si atom; 5.21 molecules per nm²", "what_changes": "the head", "about": "These values are gathered from the members' own records, and the series may have further members that aren't given here. A pair of members is compared in the methods that have both. The methods disagree on it if two put it in opposite orders, each by more than any stated margin, and it's otherwise too close to tell if one is within that margin. Signs are counted likewise. A percentage is null where the mean size is within the margin. Agreement between methods doesn't show that they're right.", "quantities": [{"quantity": "the energy of the equation, per molecule, in eV", "methods_and_checks": ["Plane-wave PAW DFT in VASP 6.6.1, at 0 K with no vibrations. rev-vdW-DF2 relaxed the structures, and r²SCAN+rVV10, optB88-vdW and BEEF-vdW are single points on those. These calculations missed our marks against measured monolayers, as their changes of work function are off by 69 to 87%, mostly too negative, and their energies are unchecked. A second, harder search of 55 random layers found a packing over 0.1 eV lower for 3 of them, by up to 0.3 eV (16%). It moved their changes of work function, which depend strongly on the packing, by about 0.14 eV (12%) on average, and by up to 1.6 eV."], "members": [{"member": "Si–H* + R–CH=CH₂ → Si–CH₂CH₂R*", "rev-vdW-DF2": -2.32, "r²SCAN+rVV10": -2.45, "optB88-vdW": -2.76, "BEEF-vdW": -1.64}, {"member": "Si–H* + R–C≡CH → Si–CH=CHR*", "rev-vdW-DF2": -3.04, "r²SCAN+rVV10": -3.17, "optB88-vdW": -3.47, "BEEF-vdW": -2.43}], "agreement": {"margin": 0.1, "all methods": {"on_each_member's_sign": {"agree": 2, "disagree": 0}, "on_each_pair's_order": {"agree": 1, "disagree": 0}}, "r²SCAN+rVV10 against rev-vdW-DF2": {"on_each_member's_sign": {"agree": 2, "disagree": 0}, "on_each_pair's_order": {"agree": 1, "disagree": 0}, "mean_difference": -0.13, "mean_absolute_difference_as_percent_of_the_mean_size": 4.9, "mean_absolute_difference_in_changes_between_members_as_percent_of_their_mean_size": 0.0}, "optB88-vdW against rev-vdW-DF2": {"on_each_member's_sign": {"agree": 2, "disagree": 0}, "on_each_pair's_order": {"agree": 1, "disagree": 0}, "mean_difference": -0.435, "mean_absolute_difference_as_percent_of_the_mean_size": 16.2, "mean_absolute_difference_in_changes_between_members_as_percent_of_their_mean_size": 1.4}, "BEEF-vdW against rev-vdW-DF2": {"on_each_member's_sign": {"agree": 2, "disagree": 0}, "on_each_pair's_order": {"agree": 1, "disagree": 0}, "mean_difference": 0.645, "mean_absolute_difference_as_percent_of_the_mean_size": 24.1, "mean_absolute_difference_in_changes_between_members_as_percent_of_their_mean_size": 9.7}}}, {"quantity": "the change of work function, in eV", "methods_and_checks": ["Plane-wave PAW DFT in VASP 6.6.1, at 0 K with no vibrations. rev-vdW-DF2 relaxed the structures, and r²SCAN+rVV10, optB88-vdW and BEEF-vdW are single points on those. These calculations missed our marks against measured monolayers, as their changes of work function are off by 69 to 87%, mostly too negative, and their energies are unchecked. A second, harder search of 55 random layers found a packing over 0.1 eV lower for 3 of them, by up to 0.3 eV (16%). It moved their changes of work function, which depend strongly on the packing, by about 0.14 eV (12%) on average, and by up to 1.6 eV."], "members": [{"member": "Si–H* + R–CH=CH₂ → Si–CH₂CH₂R*", "rev-vdW-DF2": -0.93, "r²SCAN+rVV10": -0.93, "optB88-vdW": -0.93, "BEEF-vdW": -0.93}, {"member": "Si–H* + R–C≡CH → Si–CH=CHR*", "rev-vdW-DF2": -1.18, "r²SCAN+rVV10": -1.2, "optB88-vdW": -1.17, "BEEF-vdW": -1.18}], "agreement": {"margin": 0.3, "all methods": {"on_each_member's_sign": {"agree": 2, "disagree": 0}, "on_each_pair's_order": {"agree": 0, "disagree": 0, "too_close_to_tell": 1}}, "r²SCAN+rVV10 against rev-vdW-DF2": {"on_each_member's_sign": {"agree": 2, "disagree": 0}, "on_each_pair's_order": {"agree": 0, "disagree": 0, "too_close_to_tell": 1}, "mean_difference": -0.01, "mean_absolute_difference_as_percent_of_the_mean_size": 0.9, "mean_absolute_difference_in_changes_between_members_as_percent_of_their_mean_size": null}, "optB88-vdW against rev-vdW-DF2": {"on_each_member's_sign": {"agree": 2, "disagree": 0}, "on_each_pair's_order": {"agree": 0, "disagree": 0, "too_close_to_tell": 1}, "mean_difference": 0.005, "mean_absolute_difference_as_percent_of_the_mean_size": 0.5, "mean_absolute_difference_in_changes_between_members_as_percent_of_their_mean_size": null}, "BEEF-vdW against rev-vdW-DF2": {"on_each_member's_sign": {"agree": 2, "disagree": 0}, "on_each_pair's_order": {"agree": 0, "disagree": 0, "too_close_to_tell": 1}, "mean_difference": 0.0, "mean_absolute_difference_as_percent_of_the_mean_size": 0.0, "mean_absolute_difference_in_changes_between_members_as_percent_of_their_mean_size": null}}}]}